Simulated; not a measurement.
{"material": "amorphous Si₆₆Ta₂₄Sc₁₀ oxide", "family": "silicate, aluminate and oxynitride glasses", "design": {"Al": 0, "Mg": 0, "Sr": 0, "La": 0, "Y": 0, "Sc": 10, "Ta": 24, "Ti": 0, "nitrogen": 0}, "nominal_atomic_percent": {"Si": 21.5, "Ta": 7.82, "Sc": 3.26, "O": 67.43}, "method": "One small cell of this glass, which a learned potential quenched from the melt. r²SCAN in the DFT code relaxed the atoms without spin, in a cell whose volume the potential had set, and HSE06 was run on the result. A gap lies between a cell's highest filled and lowest empty levels at Γ, so tail and defect states count. The formation energy is from the elements' crystals and O₂ and N₂ molecules, with no correction. The quench is many orders of magnitude faster than any real melt's, and the glass has no hydrogen or pores, so a deposited film may be denser or lighter. This composition may crystallise or unmix when it is really melted.", "check_against_measurements": "None of these values has been checked against measurements.", "atoms_in_the_cell": {"O": 52, "Sc": 2, "Si": 17, "Ta": 6}, "shows_crystalline_order": false, "formation_energy_ev_per_atom": -2.98, "r2scan_gap_ev": 4.246, "hse06_gap_ev": 5.379, "relaxation": {"converged": true, "steps": 9, "energy_change_ev": -0.237, "largest_force_left_ev_per_angstrom": 0.049}, "structure_from_the_learned_potential": {"cubic_cell_side_angstrom": 10.592, "positions_angstrom": {"O": [[3.187, 4.337, 6.031], [5.617, 3.363, 6.706], [10.136, 4.606, 8.503], [5.21, 8.119, 7.665], [3.099, 10.57, 1.052], [2.612, 7.904, 7.441], [5.858, 6.334, 2.207], [3.512, 6.438, 3.565], [9.892, 3.973, 2.243], [7.581, 10.478, 10.11], [9.491, 8.748, 10.526], [3.931, 2.626, 0.208], [5.556, 3.703, 1.834], [8.961, 0.489, 5.608], [3.755, 10.055, 6.577], [5.506, 0.643, 1.657], [0.098, 7.891, 8.358], [2.233, 1.117, 9.439], [7.661, 2.588, 0.755], [6.108, 1.821, 9.349], [10.447, 1.358, 0.768], [10.327, 10.41, 8.572], [0.285, 6.41, 2.878], [3.757, 9.595, 9.218], [7.378, 8.31, 6.182], [1.735, 5.921, 8.845], [0.803, 4.437, 4.7], [2.574, 8.659, 4.432], [7.59, 7.752, 3.57], [0.983, 10.478, 6.19], [0.119, 5.574, 0.352], [8.497, 1.542, 8.073], [8.193, 4.206, 6.078], [1.562, 1.495, 4.203], [4.393, 8.771, 2.376], [8.487, 6.106, 1.726], [7.533, 8.161, 8.883], [8.659, 1.197, 3.124], [3.386, 1.928, 5.911], [3.299, 3.817, 3.334], [1.593, 3.616, 10.013], [0.304, 2.57, 6.688], [6.882, 10.168, 4.315], [6.625, 10.347, 7.694], [0.726, 6.384, 6.336], [3.801, 0.328, 3.651], [7.143, 8.253, 0.961], [6.995, 2.161, 4.857], [1.408, 9.264, 10.227], [5.235, 8.105, 4.732], [6.055, 4.59, 4.5], [3.576, 3.101, 8.332]], "Sc": [[1.441, 6.422, 4.401], [10.105, 4.467, 6.55]], "Si": [[3.95, 8.026, 3.756], [0.031, 9.09, 9.434], [6.789, 8.59, 4.69], [1.298, 7.015, 7.732], [7.851, 0.854, 4.49], [6.704, 8.718, 7.604], [7.294, 7.11, 2.104], [10.021, 5.564, 1.812], [0.684, 4.897, 9.583], [7.252, 0.806, 8.78], [4.032, 3.176, 6.818], [3.818, 8.925, 7.736], [2.793, 2.625, 9.65], [2.621, 10.305, 10.144], [4.202, 10.389, 2.194], [6.801, 3.594, 5.601], [7.907, 8.897, 10.295]], "Ta": [[5.746, 2.189, 0.617], [4.926, 4.927, 3.085], [2.596, 0.023, 5.175], [9.262, 2.267, 1.683], [2.191, 3.186, 4.712], [10.106, 0.927, 7.041]]}}, "structure_relaxed_by_dft": {"cubic_cell_side_angstrom": 10.592, "positions_angstrom": {"O": [[3.26, 4.324, 5.915], [5.628, 3.238, 6.697], [10.16, 4.671, 8.514], [5.194, 8.122, 7.659], [3.068, 0.026, 1.046], [2.604, 7.937, 7.432], [5.922, 6.339, 2.282], [3.526, 6.474, 3.595], [9.926, 3.972, 2.207], [7.609, 10.464, 10.109], [9.496, 8.695, 10.528], [3.943, 2.624, 0.157], [5.539, 3.728, 1.836], [8.951, 0.477, 5.635], [3.763, 10.092, 6.596], [5.488, 0.639, 1.633], [0.111, 7.858, 8.366], [2.221, 1.138, 9.42], [7.632, 2.541, 0.804], [6.082, 1.78, 9.375], [10.352, 1.431, 0.679], [10.28, 10.378, 8.574], [0.342, 6.375, 2.915], [3.758, 9.622, 9.224], [7.376, 8.305, 6.199], [1.8, 5.929, 8.856], [0.796, 4.387, 4.748], [2.591, 8.703, 4.465], [7.638, 7.772, 3.595], [0.995, 10.517, 6.194], [0.159, 5.632, 0.355], [8.464, 1.555, 8.074], [8.162, 4.194, 6.062], [1.549, 1.506, 4.182], [4.346, 8.79, 2.368], [8.548, 6.141, 1.748], [7.505, 8.149, 8.898], [8.753, 1.066, 3.123], [3.312, 1.931, 5.883], [3.235, 3.876, 3.207], [1.577, 3.626, 10.024], [0.254, 2.569, 6.777], [6.884, 10.163, 4.327], [6.622, 10.335, 7.707], [0.762, 6.349, 6.361], [3.794, 0.351, 3.649], [7.156, 8.261, 0.986], [7.031, 2.152, 4.776], [1.405, 9.271, 10.212], [5.246, 8.13, 4.718], [5.978, 4.529, 4.515], [3.512, 3.133, 8.275]], "Sc": [[1.48, 6.352, 4.438], [10.077, 4.456, 6.593]], "Si": [[3.945, 8.062, 3.766], [0.024, 9.063, 9.429], [6.802, 8.594, 4.708], [1.328, 7.007, 7.744], [7.893, 0.823, 4.466], [6.693, 8.712, 7.617], [7.345, 7.13, 2.132], [10.071, 5.559, 1.819], [0.722, 4.939, 9.592], [7.242, 0.791, 8.794], [4.015, 3.162, 6.772], [3.814, 8.949, 7.746], [2.775, 2.646, 9.623], [2.605, 10.326, 10.13], [4.168, 10.405, 2.191], [6.797, 3.534, 5.59], [7.916, 8.881, 10.298]], "Ta": [[5.74, 2.193, 0.623], [4.915, 4.937, 3.077], [2.581, 0.051, 5.204], [9.248, 2.256, 1.72], [2.214, 3.191, 4.618], [10.065, 0.932, 7.072]]}}, "run_times": ["a learned potential's quench at 7 K/ps in LAMMPS, 4 melts to a run, 4 runs (399 atoms): 3,408 to 3,678 s each on 4 vCPUs (AMD EPYC).", "a learned potential's quench of 6 small cells in LAMMPS (77 atoms): 244 s on 4 vCPUs (AMD EPYC).", "r²SCAN relaxation, 6 runs (77 to 83 atoms): 47 to 82 s each on 16 vCPUs (AMD EPYC, Intel Xeon).", "r²SCAN single point, 6 runs (77 to 83 atoms): 6 to 19 s each on 16 vCPUs (AMD EPYC, Intel Xeon).", "HSE06 single point, 6 runs (77 to 83 atoms): 16 to 21 s each on 16 vCPUs (AMD EPYC)."]}